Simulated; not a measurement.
{"property": "segregation of a dopant, solute or vacancy to a planar fault", "host": "InP", "host_structure": "zinc-blende", "fault": "coherent twin boundary on (1 1 1)", "guest": "Mn on a site of In, at a charge of −1", "series": ["Guests on sites of In at the coherent twin boundary on (1 1 1) in zinc-blende InP"], "definition": "A segregation energy is that of the cell with the guest at a site, less that with it at the reference, 8.2 Å from the fault's middle. A negative one means that the fault binds the guest. The twin is a rotated one, which keeps the crystal's polarity. The cell has a uniform background of opposite charge, and no free carriers. The record is for this charge alone, which needn't be the stable one. The fault is polar: in r²SCAN an electron's potential energy steps by +0.015 eV across it, as the height rises towards the cation face. So a negative guest lies 0.015 eV higher anywhere above the fault, until free carriers screen the step. Its energies are shifted to count from the crystal on the other side, with the repeated cell's own field taken out. Every method takes r²SCAN's step, so they agree more than they otherwise would. ", "method": "r²SCAN in VASP 6.6.1, with plane waves and PAW, in a fixed periodic cell of 240 sites, in which the faults lie 17 Å apart and the guest 14.6 Å from its images. The learned potential PET-MAD, which knows no charge, relaxed 20 starts, with the guest or its neighbours pushed off each site. r²SCAN relaxed every atom, from each ideal site, shaken and without symmetry. It took the PAW files P, In and Mn_pv, and our own optimiser moved the atoms. Any Bader charges are critic2's, on VASP's grid, and any moments are within the PAW spheres. The plane waves had a cutoff of 350 eV, with Gaussian smearing of 0.01 eV, and energies are taken to zero width. The k-mesh was 2×2×1, shifted off Γ. Each final structure was run with and without spin, unless it had closed shells and a gap of over 0.4 eV, and the lower state kept. HSE06 and PBEsol repeated the main sites as single points on r²SCAN's structures, at 350 and 350 eV. The structures were scaled by 0.998 for PBEsol, which brings the pure host to that functional's own volume. HSE06 began from r²SCAN's spin, at the one k-point (¼, ¼, ¼) and with a coarser grid for the orbitals, and its energies add r²SCAN's change from those to its own mesh and grid. There is no spin–orbit coupling, and no vibration or temperature. Neighbours are listed out to 3.14 Å, or to 1.22 times the nearest one's distance if that is more. The clean fault's and the perfect crystal's values are from smaller cells, with their own meshes and cutoffs. VASP's warning BRMIX is harmless where it comes from starting a charged cell with neutral atoms' densities.", "known_errors": "No segregation energy has been checked against a measurement. Wider or longer cells moved ten guests' energies by 0.003 eV (3%) on average, and at most by 0.019. A search with about three times the starts, and harder shakes, changed one of 32 cases drawn at random by over 0.01 eV: an interstitial H, by 0.08. None of those guests had a lone pair. Any checks and tests that are quoted were made in another program, our DFT code, on like cells. On 33 cases in semiconductors, the two programs' segregation energies differed on average by 0.005 eV (2%) in r²SCAN and 0.004 (2%) in HSE06, and at most by 0.04 of 1.5 eV.", "doubts": ["Some of these results are doubtful; see the notes after them."], "segregation_energy_on_the_site_nearest_the_fault's_middle_eV": {"r2SCAN": 0.005, "HSE06": 0.003, "PBEsol": 0.007}, "agreement": "Every method is within 0.01 of zero.", "lowest_site_near_the_fault": {"height_ang": -4.73, "segregation_energy_eV": {"r2SCAN": -0.001, "HSE06": 0.0, "PBEsol": -0.001}}, "sites": [{"height_ang": -1.29, "segregation_energy_eV": {"r2SCAN": 0.005, "HSE06": 0.003, "PBEsol": 0.007}, "r2SCAN": {"without_the_guest": {"stacking": "hexagonal", "neighbours_ang": "3 P at 2.576, 1 P at 2.582"}, "neighbours_ang": "3 P at 2.461, 1 P at 2.468", "move_off_the_site_ang": 0.02, "bader_charge_e": 1.0, "moment_muB": 4.24, "gap_on_a_mesh_that_misses_the_band_edges_eV": 1.34}}, {"height_ang": 2.15, "segregation_energy_eV": {"r2SCAN": 0.022, "HSE06": 0.019, "PBEsol": 0.024}, "r2SCAN": {"without_the_guest": {"stacking": "cubic", "neighbours_ang": "4 P at 2.574"}, "neighbours_ang": "3 P at 2.460, 1 P at 2.464", "move_off_the_site_ang": 0.01, "bader_charge_e": 1.0, "moment_muB": 4.24, "gap_on_a_mesh_that_misses_the_band_edges_eV": 1.33}}, {"height_ang": -4.73, "segregation_energy_eV": {"r2SCAN": -0.001, "HSE06": 0.0, "PBEsol": -0.001}, "r2SCAN": {"without_the_guest": {"stacking": "cubic", "neighbours_ang": "4 P at 2.575"}, "neighbours_ang": "2 P at 2.455, 2 P at 2.462", "move_off_the_site_ang": 0.02, "bader_charge_e": 1.0, "moment_muB": 4.23, "gap_on_a_mesh_that_misses_the_band_edges_eV": 1.35}}, {"height_ang": 5.58, "segregation_energy_eV": {"r2SCAN": 0.016}, "r2SCAN": {"without_the_guest": {"stacking": "cubic", "neighbours_ang": "4 P at 2.575"}, "neighbours_ang": "3 P at 2.457, 1 P at 2.463", "move_off_the_site_ang": 0.01, "bader_charge_e": 1.0, "moment_muB": 4.23, "gap_on_a_mesh_that_misses_the_band_edges_eV": 1.35}}, {"height_ang": -8.16, "role": "the reference", "stands_at_eV": 0.0, "r2SCAN": {"without_the_guest": {"stacking": "cubic", "neighbours_ang": "4 P at 2.575"}, "neighbours_ang": "2 P at 2.456, 1 P at 2.459, 1 P at 2.465", "move_off_the_site_ang": 0.02, "bader_charge_e": 1.0, "moment_muB": 4.23, "gap_on_a_mesh_that_misses_the_band_edges_eV": 1.35}}], "clean_fault_r2SCAN": {"energy_mJ_per_m2": 8.3, "expansion_along_the_normal_ang": 0.007, "volume_for_each_site_ang3": 26.29}, "perfect_crystal_r2SCAN": {"space_group": "F-43m (216)", "unstrained_cell_to_which_the_indices_refer": {"a_ang": 5.946, "b_ang": 5.946, "c_ang": 5.946, "alpha": 90.0, "beta": 90.0, "gamma": 90.0}, "bulk_modulus_at_fixed_shape_and_sites_GPa": 70, "unstrained_gap_on_its_own_denser_mesh_eV": 0.94}, "structures_r2SCAN": {"about": "The atoms are those nearest the guest, in Å from it, with z along the fault's normal.", "cell_ang": [[12.614, -7.283, 0.0], [0.0, 14.566, 0.0], [0.0, 0.0, 34.347]], "at_a_height_of_-1.29_ang": ["Mn 0.000 0.000 0.000", "P -1.998 1.163 -0.838", "P 0.014 0.002 2.461", "P 0.013 -2.316 -0.836", "P 2.014 1.157 -0.833", "In -2.046 1.192 3.396", "In 0.015 -2.377 3.396", "In -4.146 0.027 -0.037", "In -2.044 -3.611 -0.037", "In 2.075 1.192 3.396", "In -2.085 3.592 -0.036", "In -2.084 1.215 -3.391", "In 2.072 -3.609 -0.036", "In 2.114 3.588 -0.037", "In 0.015 -2.421 -3.389", "In 4.169 0.028 -0.037", "In 2.113 1.214 -3.387"], "at_the_reference": ["Mn 0.000 0.000 0.000", "P 1.999 1.165 -0.819", "P -0.015 -2.318 -0.818", "P -0.017 0.003 2.459", "P -2.017 1.158 -0.815", "In 2.041 -1.186 3.401", "In 4.145 0.028 -0.021", "In 2.085 1.215 -3.373", "In 2.042 -3.612 -0.021", "In -0.018 2.380 3.400", "In -0.016 -2.422 -3.371", "In 2.085 3.594 -0.021", "In -2.076 -1.185 3.399", "In -2.114 1.214 -3.368", "In -2.074 -3.610 -0.021", "In -2.116 3.589 -0.021", "In -4.171 0.028 -0.021"]}, "notes_on_the_results": {"doubts": ["A relaxation ended before it had converged."]}, "run_times": ["r²SCAN relaxation of the perfect crystal, in VASP (2 atoms): 128 s on 16 vCPUs (AMD EPYC).", "r²SCAN relaxation of a fault, with single points of it and of the perfect crystal, in VASP, 2 runs (20 to 40 atoms): 197 to 671 s each on 32 vCPUs (AMD EPYC).", "a search of a guest's sites and forms on the learned potential PET-MAD (240 atoms): 110 s on 16 vCPUs (AMD EPYC).", "r²SCAN runs of the wide cell without a guest, in VASP, 2 runs (240 atoms): 990 to 3,933 s each on 32 vCPUs (AMD EPYC).", "r²SCAN relaxation and single point of a guest at one site, in VASP, 5 runs (240 atoms): 17,711 to 51,697 s each on 32 vCPUs (AMD EPYC, Intel Xeon).", "HSE06 single points on r²SCAN's structures, in VASP, 4 runs (240 atoms): 11,162 to 12,315 s each on 32 vCPUs (AMD EPYC, Intel Xeon).", "PBEsol search for the perfect crystal's volume, in VASP (2 atoms): 20 s on 16 vCPUs (AMD EPYC).", "PBEsol single points on r²SCAN's structures, in VASP, 4 runs (240 atoms): 1,923 to 3,209 s each on 32 vCPUs (AMD EPYC, Intel Xeon)."]}